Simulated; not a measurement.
{"film": "amorphous Ga–Zn oxide (Ga:Zn = 2:1)", "defect": "one F in place of an O", "series": "F atoms in place of O in amorphous Ga–Zn oxide (Ga:Zn = 2:1), from site to site", "method": "Plane-wave PAW DFT in our DFT code, at the one k-point (¼, ¼, ¼) and at the film's own fixed lattice. r²SCAN found the structures, with the middle of a smooth cutoff at 330 eV in the searches and then at 540 eV. HSE06, DD-PBE0 and HISS are single points at those structures, at 510 eV. DD-PBE0 has 1/ε∞ = 0.313 of exact exchange, by the film's calculated ε∞, and HISS is a double range-separated hybrid. An even number of electrons was relaxed without spin, and then tested for a lower magnetic state in r²SCAN, but not in the hybrids. \"HSE06, relaxed\" is no single point, but has each structure converged again in HSE06. At each charge DFT relaxed starting structures about the site. Where a first round of those gave a form of the wanted sort, with an even number of electrons, a learned potential proposed more. The lowest form of that sort was taken, which needn't be the lowest in the cell. Where hops were searched, it then settled, step by step, into any lower minimum that it reaches with its charge kept, either over less than 0.2 eV or, if that minimum is no hop away, by a way no higher than its lowest hop. The film wasn't annealed about it. At +1 it's the ion F⁻ at the chosen O's site, or within 2.5 Å of it. At −1, r²SCAN searched for a form that traps two further electrons on metals, of which one lies within 4.2 Å of that site or of the ion. Where there is none, or the level (+1/−1) lies over the conduction edge, it's a shallow donor as far as this search shows, and any such trap is at most metastable. Its starts had the ion at or beside its site, so that form and level are for an ion that has had no time to diffuse away. Parting into a neutral vacancy and a distant ion is often lower, and is estimated apart, where both were calculated. That adds the vacancy's formation energy to that of the added ion that is its cell's lowest in r²SCAN, with no interaction or barrier. Charge 0 wasn't searched, since all three traps of one electron that we tested gave it to the band in a larger cell. A hop moves the defect by over 1.5 Å, or changes which anions are bonded to each other. It keeps its charge all the way, and in r²SCAN has a barrier back of at least 0.15 eV. Ways on which the charge leaves for a band weren't aimed at, and don't count. A move of under 2.5 Å counts only if the ion both loses a metal and gains one. Changing places with an O was hardly searched. A hop may only cross the void that it's in, and leaving that can take several times as much, so the lowest doesn't show how mobile it is. Its hops were aimed at places between the film's atoms. Most leave its own site vacant, though an O may move in. Those by way of a second vacancy, which may be far lower, weren't searched. A hop's barrier is r²SCAN's highest saddle over the start, with no zero-point energy or correction for images. Where it has several, those within 0.1 eV of that one were tested too, and some lower ones, as where its prefactor is large. Its rate adds the waiting time over any of them that lengthens the wait by a quarter or more in some method. An untested one may still be the slowest. A rate is along that one way, and counts no time in any minimum but the start. A hop's end may fall further. A single hop may be undone, so these aren't the activation energies of diffusion. Climbing-image nudged elastic bands (NEBs) ran towards the likeliest neighbouring minima. A saddle was sought at each hump, and any that converged was relaxed down both sides, until saddles, or NEBs with no hump, joined the two ends, or a few rounds had run. The lowest hops found are given, with each sort of end in turn. Rates are from harmonic transition-state theory with quantum modes and no thermal expansion, times Skodje and Truhlar's tunnelling factor for a parabolic barrier. A prefactor is one saddle's rate divided by exp(−barrier/kT), so it includes the zero-point energy, which the barrier leaves out. Every method's rate has r²SCAN's prefactor, in which any other mode within 15 cm⁻¹ of zero counts as 15. The modes are the whole cell's, at the lower cutoff. Structures and charges are r²SCAN's. A way that was still unjoined after a few rounds of NEBs was dropped, unless those put it under every joined hop, in which case more were run. In, Ga and Zn count as bonded to O, F or N within 2.65, 2.35 and 2.5 Å, and to Cl within 0.35 more. Two anions are bonded within 2.1 Å, or 2.3 with Cl. A metal's count of O leaves out an added O₂. Its bond to O is broken or made if it passes that length by 0.15 Å on both sides.", "film's_making": "The film is modelled by 8 cubic, periodic and stoichiometric cells of 168 atoms, with no surface and no hydrogen of their own. A learned potential cooled each from a melt, at 10 K/ps from 1,900 to 700 K, at no pressure. r²SCAN relaxed the cells to zero pressure, though a cube keeps a shear stress of about 1 GPa, and aged them: it put a vacancy (neutral, and +2) or a proton at each O, or a hydride beside each metal atom, relaxed, undid that and relaxed again, and kept any form that was over 0.04 eV lower with no O–O or metal–metal bond. A wider search can still find lower ones. A sputtered or ALD film isn't made so, and its structure may differ.", "known_errors": "At 14 sites of seven such defects in two compositions, r²SCAN's search was repeated with about twice the starts and paths. Two, of F and Cl in an O's place, found lower starts and hadn't ended. Of the others' 14 lowest barriers, eight stayed within 0.05 eV, and six fell, by 3 to 23%, so a lower hop is often missed. Converged again in cells four times as large, in r²SCAN at the lower cutoff, 13 barriers moved by 0.06 eV (root mean square; 4% of their mean), and one of them by about 20%. Another, which moves 26 atoms, didn't converge there. At the same structures, 94 r²SCAN barriers, none of them O₂'s, differed in VASP by 0.05 eV (root mean square; 4% of their mean), and the oxide ion's by 9%. Against the RPA at the same structures, 131 barriers of F, Cl, N₂ and the oxide ion differed by 8% in r²SCAN, 4% in HSE06, 5% in DD-PBE0 and 14% in HISS (root mean squares, over their mean of 1.3 eV). These defects' prefactors weren't tested, and nor was the harmonic approximation.", "lab_check": "We know of no measured barrier or rate that is surely this defect's, so these values are unchecked.", "cell": {"atoms": "Ga48 Zn24 O96", "side_Å": 12.83, "film's_density_g/cm³": 5.08}, "site": "cell 1, site 127 (Ga2Zn), an O that was chosen at random, apart from its cell's others", "charges": [{"charge": "+1", "start": {"it_is": "a fluoride ion", "its_anions": [{"atom": "F", "its_metals_(and_how_many_O_each_has)": "Ga at 1.87 Å (3 O), Ga at 2.07 Å (4 O), Zn at 2.42 Å (4 O)", "Bader_charge_e": -0.79}]}, "search": "36 relaxations at neighbouring places, 35 NEBs and 34 saddles, some of which may be the same", "hops": [{"hop": "F moves to another place", "its_move_Å": 3.68, "its_metals": {"kept": "Zn", "lost": "Ga2", "gained": "GaZn"}, "from_its_site_at_the_start_and_the_end_Å": [0.4, 3.5], "an_O_ends_within_1_Å_of_where_it_was": false, "saddles_on_the_way": 3, "film's_change": {"furthest_move": "F by 3.68 Å", "move_over_0.5_Å": "1 F, 4 O and 1 Ga", "bonds_broken": "3 Zn–O", "bonds_made": "1 Ga–O and 1 Zn–O"}, "saddle": {"its_unstable_mode_moves_most": "F", "its_anions": [{"atom": "F", "its_metals_(and_how_many_O_each_has)": "Zn at 1.93 Å (3 O), Ga at 2.09 Å (4 O), Ga at 2.22 Å (4 O)", "Bader_charge_e": -0.8}], "atoms_within_3.5_Å_of_the_moving_F_xyz": "F 0.00 0.00 0.00; Zn 1.36 0.71 -1.17; Ga -1.75 -1.05 -0.44; Ga 0.13 -0.75 2.08; O -1.50 -1.18 1.35; O -1.63 0.24 -1.88; O 1.42 0.62 2.25; O 2.65 -0.55 -0.50; O 1.52 -1.95 1.73; Ga 2.78 -0.25 1.30; O 1.99 2.40 -0.61; O 1.04 0.36 -3.03; O -1.42 -2.61 -1.37; Ga -2.97 1.26 -1.12", "imaginary_wavenumber_cm⁻¹": 54}, "end": {"it_is": "a fluoride ion", "its_anions": [{"atom": "F", "its_metals_(and_how_many_O_each_has)": "Ga at 1.98 Å (4 O), Zn at 2.04 Å (3 O), Zn at 2.44 Å (4 O)", "Bader_charge_e": -0.8}]}, "end_over_the_start_eV": {"r²SCAN": 1.22, "HSE06": 1.28, "DD-PBE0": 1.32, "HISS": 1.42, "HSE06, relaxed": 1.28}, "barrier_eV": {"r²SCAN": 1.48, "HSE06": 1.51, "DD-PBE0": 1.53, "HISS": 1.58, "HSE06, relaxed": 1.51}, "barrier's_range_across_methods": {"eV": 0.1, "percent_of_their_mean": 7}, "zero-point_change_eV": 0.0, "rates": {"100 °C": {"prefactor_THz": 1.8, "log10_of_the_rate_per_second": {"r²SCAN": -7.7, "HSE06": -8.1, "DD-PBE0": -8.3, "HISS": -9.0, "HSE06, relaxed": -8.2}, "range_in_decades": 1.4}, "250 °C": {"prefactor_THz": 1.8, "log10_of_the_rate_per_second": {"r²SCAN": -2.0, "HSE06": -2.3, "DD-PBE0": -2.4, "HISS": -2.9, "HSE06, relaxed": -2.3}, "range_in_decades": 1.0}, "400 °C": {"prefactor_THz": 1.8, "log10_of_the_rate_per_second": {"r²SCAN": 1.2, "HSE06": 1.0, "DD-PBE0": 0.8, "HISS": 0.5, "HSE06, relaxed": 0.9}, "range_in_decades": 0.8}}}], "barriers_of_the_other_hops_that_were_found,_in_r²SCAN_at_the_lower_cutoff_eV": [1.48, 1.6, 1.79, 1.96], "notes": ["While its hops were searched, it settled 0.07 eV under the first search's lowest form, in r²SCAN, and they start from there."]}], "note_on_the_runs": "A run of rough relaxations has up to four, with the time of all and the steps of the longest.", "run_times": ["rough r²SCAN relaxations of a search, in our DFT code, 10 runs (168 atoms): 246 to 949 s each on 4 vCPUs (AMD EPYC, AMD EPYC 9755, Intel Xeon).", "rough r²SCAN bands, with their saddles and descents, in our DFT code, 35 runs (168 atoms): 166 to 4,914 s each on 4 vCPUs (AMD EPYC, AMD EPYC 9755, Intel Xeon).", "r²SCAN saddle search and single point, in our DFT code (168 atoms): 297 s on 8 vCPUs (AMD EPYC 9755).", "single points in HSE06, DD-PBE0, HISS, with the search for lower states, in our DFT code, 2 runs (168 atoms): 45 to 60 s each on one H100.", "HSE06 saddle search and single point, in our DFT code (168 atoms): 26 s on one H100.", "r²SCAN relaxation and single point, in our DFT code (168 atoms): 249 s on 8 vCPUs (Intel Xeon 6975P-C).", "HSE06 relaxation and single point, in our DFT code (168 atoms): 24 s on one H100.", "the whole cell's rough r²SCAN force constants, by finite differences, in our DFT code, 2 runs (168 atoms): 207 to 224 s each on one H100."]}